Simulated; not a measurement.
{"series": "Ordered monolayers: R–PO(OH)₂ → RPO₃H* + H*; bare monoclinic HfO₂(001); 3.79 molecules per nm²", "what_changes": "the tail", "about": "These values are gathered from the members' own records, and the series may have further members that aren't given here. A pair of members is compared in the methods that have both. The methods disagree on it if two put it in opposite orders, each by more than any stated margin, and it's otherwise too close to tell if one is within that margin. Signs are counted likewise. A percentage is null where the mean size is within the margin. Agreement between methods doesn't show that they're right.", "quantities": [{"quantity": "the energy of the equation, per molecule, in eV", "methods_and_checks": ["Plane-wave PAW DFT in VASP 6.6.1, at 0 K with no vibrations. rev-vdW-DF2 relaxed the structures, and r²SCAN+rVV10, optB88-vdW and BEEF-vdW are single points on those. These calculations missed our marks against measured monolayers, as their changes of work function are off by 69 to 87%, mostly too negative, and their energies are unchecked. A second, harder search of 55 random layers found a packing over 0.1 eV lower for 3 of them, by up to 0.3 eV (16%). It moved their changes of work function, which depend strongly on the packing, by about 0.14 eV (12%) on average, and by up to 1.6 eV."], "members": [{"member": "R = ethyl", "rev-vdW-DF2": -3.45, "r²SCAN+rVV10": -3.8, "optB88-vdW": -3.67, "BEEF-vdW": -2.66}, {"member": "R = butyl", "note": "One of the face's O has moved by 0.8 Å under the layer, and the values include that change of the face.", "rev-vdW-DF2": -3.59, "r²SCAN+rVV10": -3.95, "optB88-vdW": -3.87, "BEEF-vdW": -2.82}, {"member": "R = 1H,1H,2H,2H-perfluorohexyl", "rev-vdW-DF2": -3.82, "r²SCAN+rVV10": -4.28, "optB88-vdW": -4.27, "BEEF-vdW": -3.15}, {"member": "R = pentafluorophenyl", "note": "Protons moved as it relaxed. In each cell the molecules have given 4 to the face, where by the equation they give 2. The values are of the relaxed structure. One of the face's O has moved by 1.2 Å under the layer, and the values include that change of the face.", "rev-vdW-DF2": -3.53, "r²SCAN+rVV10": -4.09, "optB88-vdW": -3.86, "BEEF-vdW": -2.52}, {"member": "R = phenyl", "note": "One of the face's O has moved by 0.8 Å under the layer, and the values include that change of the face.", "rev-vdW-DF2": -3.6, "r²SCAN+rVV10": -3.99, "optB88-vdW": -3.91, "BEEF-vdW": -2.71}, {"member": "R = benzyl", "note": "One of the face's O has moved by 0.8 Å under the layer, and the values include that change of the face.", "rev-vdW-DF2": -3.65, "r²SCAN+rVV10": -4.02, "optB88-vdW": -3.97, "BEEF-vdW": -2.79}, {"member": "R = octyl", "rev-vdW-DF2": -3.91, "r²SCAN+rVV10": -4.3, "optB88-vdW": -4.34, "BEEF-vdW": -3.01}, {"member": "R = 1H,1H,2H,2H-perfluorodecyl", "note": "One of the face's O has moved by 0.8 Å under the layer, and the values include that change of the face.", "rev-vdW-DF2": -4.07, "r²SCAN+rVV10": -4.61, "optB88-vdW": -4.76, "BEEF-vdW": -3.52}, {"member": "R = 11-aminoundecyl", "rev-vdW-DF2": -4.29, "r²SCAN+rVV10": -4.68, "optB88-vdW": -4.85, "BEEF-vdW": -3.31}, {"member": "R = 11-hydroxyundecyl", "note": "One of the face's O has moved by 0.8 Å under the layer, and the values include that change of the face.", "rev-vdW-DF2": -4.29, "r²SCAN+rVV10": -4.69, "optB88-vdW": -4.85, "BEEF-vdW": -3.32}, {"member": "R = undec-10-enyl", "note": "One of the face's O has moved by 0.8 Å under the layer, and the values include that change of the face.", "rev-vdW-DF2": -4.15, "r²SCAN+rVV10": -4.54, "optB88-vdW": -4.67, "BEEF-vdW": -3.18}, {"member": "R = undecyl", "note": "One of the face's O has moved by 0.8 Å under the layer, and the values include that change of the face.", "rev-vdW-DF2": -4.19, "r²SCAN+rVV10": -4.57, "optB88-vdW": -4.72, "BEEF-vdW": -3.22}, {"member": "R = biphenyl-4-yl", "note": "One of the face's O has moved by 0.8 Å under the layer, and the values include that change of the face.", "rev-vdW-DF2": -3.97, "r²SCAN+rVV10": -4.38, "optB88-vdW": -4.41, "BEEF-vdW": -3.01}, {"member": "R = dodecyl", "note": "One of the face's O has moved by 0.8 Å under the layer, and the values include that change of the face.", "rev-vdW-DF2": -4.27, "r²SCAN+rVV10": -4.65, "optB88-vdW": -4.84, "BEEF-vdW": -3.29}, {"member": "R = octadecyl", "rev-vdW-DF2": -4.8, "r²SCAN+rVV10": -5.19, "optB88-vdW": -5.59, "BEEF-vdW": -3.75}], "agreement": {"margin": 0.1, "all methods": {"on_each_member's_sign": {"agree": 15, "disagree": 0}, "on_each_pair's_order": {"agree": 79, "disagree": 7, "too_close_to_tell": 19}}, "r²SCAN+rVV10 against rev-vdW-DF2": {"on_each_member's_sign": {"agree": 15, "disagree": 0}, "on_each_pair's_order": {"agree": 82, "disagree": 0, "too_close_to_tell": 23}, "mean_difference": -0.411, "mean_absolute_difference_as_percent_of_the_mean_size": 10.3, "mean_absolute_difference_in_changes_between_members_as_percent_of_their_mean_size": 14.1}, "optB88-vdW against rev-vdW-DF2": {"on_each_member's_sign": {"agree": 15, "disagree": 0}, "on_each_pair's_order": {"agree": 84, "disagree": 0, "too_close_to_tell": 21}, "mean_difference": -0.467, "mean_absolute_difference_as_percent_of_the_mean_size": 11.7, "mean_absolute_difference_in_changes_between_members_as_percent_of_their_mean_size": 42.8}, "BEEF-vdW against rev-vdW-DF2": {"on_each_member's_sign": {"agree": 15, "disagree": 0}, "on_each_pair's_order": {"agree": 80, "disagree": 5, "too_close_to_tell": 20}, "mean_difference": 0.888, "mean_absolute_difference_as_percent_of_the_mean_size": 22.4, "mean_absolute_difference_in_changes_between_members_as_percent_of_their_mean_size": 35.0}}}, {"quantity": "the change of work function, in eV", "methods_and_checks": ["Plane-wave PAW DFT in VASP 6.6.1, at 0 K with no vibrations. rev-vdW-DF2 relaxed the structures, and r²SCAN+rVV10, optB88-vdW and BEEF-vdW are single points on those. These calculations missed our marks against measured monolayers, as their changes of work function are off by 69 to 87%, mostly too negative, and their energies are unchecked. A second, harder search of 55 random layers found a packing over 0.1 eV lower for 3 of them, by up to 0.3 eV (16%). It moved their changes of work function, which depend strongly on the packing, by about 0.14 eV (12%) on average, and by up to 1.6 eV."], "members": [{"member": "R = ethyl", "rev-vdW-DF2": -1.95, "r²SCAN+rVV10": -1.98, "optB88-vdW": -1.96, "BEEF-vdW": -1.91}, {"member": "R = butyl", "note": "One of the face's O has moved by 0.8 Å under the layer, and the values include that change of the face.", "rev-vdW-DF2": -1.93, "r²SCAN+rVV10": -1.96, "optB88-vdW": -1.94, "BEEF-vdW": -1.89}, {"member": "R = 1H,1H,2H,2H-perfluorohexyl", "rev-vdW-DF2": -0.19, "r²SCAN+rVV10": -0.19, "optB88-vdW": -0.19, "BEEF-vdW": -0.13}, {"member": "R = pentafluorophenyl", "note": "Protons moved as it relaxed. In each cell the molecules have given 4 to the face, where by the equation they give 2. The values are of the relaxed structure. One of the face's O has moved by 1.2 Å under the layer, and the values include that change of the face.", "rev-vdW-DF2": -0.86, "r²SCAN+rVV10": -0.88, "optB88-vdW": -0.84, "BEEF-vdW": -0.73}, {"member": "R = phenyl", "note": "One of the face's O has moved by 0.8 Å under the layer, and the values include that change of the face.", "rev-vdW-DF2": -2.09, "r²SCAN+rVV10": -2.12, "optB88-vdW": -2.1, "BEEF-vdW": -2.05}, {"member": "R = benzyl", "note": "One of the face's O has moved by 0.8 Å under the layer, and the values include that change of the face.", "rev-vdW-DF2": -1.83, "r²SCAN+rVV10": -1.84, "optB88-vdW": -1.84, "BEEF-vdW": -1.79}, {"member": "R = octyl", "rev-vdW-DF2": -1.84, "r²SCAN+rVV10": -1.85, "optB88-vdW": -1.84, "BEEF-vdW": -1.8}, {"member": "R = 1H,1H,2H,2H-perfluorodecyl", "note": "One of the face's O has moved by 0.8 Å under the layer, and the values include that change of the face.", "rev-vdW-DF2": -0.2, "r²SCAN+rVV10": -0.2, "optB88-vdW": -0.19, "BEEF-vdW": -0.14}, {"member": "R = 11-aminoundecyl", "rev-vdW-DF2": -2.78, "r²SCAN+rVV10": -2.81, "optB88-vdW": -2.78, "BEEF-vdW": -2.71}, {"member": "R = 11-hydroxyundecyl", "note": "One of the face's O has moved by 0.8 Å under the layer, and the values include that change of the face.", "rev-vdW-DF2": -1.83, "r²SCAN+rVV10": -1.86, "optB88-vdW": -1.84, "BEEF-vdW": -1.79}, {"member": "R = undec-10-enyl", "note": "One of the face's O has moved by 0.8 Å under the layer, and the values include that change of the face.", "rev-vdW-DF2": -1.59, "r²SCAN+rVV10": -1.59, "optB88-vdW": -1.6, "BEEF-vdW": -1.56}, {"member": "R = undecyl", "note": "One of the face's O has moved by 0.8 Å under the layer, and the values include that change of the face.", "rev-vdW-DF2": -1.81, "r²SCAN+rVV10": -1.83, "optB88-vdW": -1.82, "BEEF-vdW": -1.77}, {"member": "R = biphenyl-4-yl", "note": "One of the face's O has moved by 0.8 Å under the layer, and the values include that change of the face.", "rev-vdW-DF2": -2.2, "r²SCAN+rVV10": -2.24, "optB88-vdW": -2.21, "BEEF-vdW": -2.16}, {"member": "R = dodecyl", "note": "One of the face's O has moved by 0.8 Å under the layer, and the values include that change of the face.", "rev-vdW-DF2": -1.88, "r²SCAN+rVV10": -1.89, "optB88-vdW": -1.88, "BEEF-vdW": -1.84}, {"member": "R = octadecyl", "rev-vdW-DF2": -1.86, "r²SCAN+rVV10": -1.88, "optB88-vdW": -1.87, "BEEF-vdW": -1.83}], "agreement": {"margin": 0.3, "all methods": {"on_each_member's_sign": {"agree": 13, "disagree": 0, "too_close_to_tell": 2}, "on_each_pair's_order": {"agree": 59, "disagree": 0, "too_close_to_tell": 46}}, "r²SCAN+rVV10 against rev-vdW-DF2": {"on_each_member's_sign": {"agree": 13, "disagree": 0, "too_close_to_tell": 2}, "on_each_pair's_order": {"agree": 59, "disagree": 0, "too_close_to_tell": 46}, "mean_difference": -0.0187, "mean_absolute_difference_as_percent_of_the_mean_size": 1.1, "mean_absolute_difference_in_changes_between_members_as_percent_of_their_mean_size": 2.1}, "optB88-vdW against rev-vdW-DF2": {"on_each_member's_sign": {"agree": 13, "disagree": 0, "too_close_to_tell": 2}, "on_each_pair's_order": {"agree": 59, "disagree": 0, "too_close_to_tell": 46}, "mean_difference": -0.004, "mean_absolute_difference_as_percent_of_the_mean_size": 0.5, "mean_absolute_difference_in_changes_between_members_as_percent_of_their_mean_size": 1.2}, "BEEF-vdW against rev-vdW-DF2": {"on_each_member's_sign": {"agree": 13, "disagree": 0, "too_close_to_tell": 2}, "on_each_pair's_order": {"agree": 59, "disagree": 0, "too_close_to_tell": 46}, "mean_difference": 0.0493, "mean_absolute_difference_as_percent_of_the_mean_size": 3.0, "mean_absolute_difference_in_changes_between_members_as_percent_of_their_mean_size": 2.9}}}]}